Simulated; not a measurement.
{"formula": "Ga2GeO4F2", "space_group": "Pnma", "property": "lattice thermal conductivity", "of": {"temperature_K": 600}, "method": {"name": "the phonons' Boltzmann equation with three-phonon, four-phonon and isotope scattering, and wave-like tunnelling between branches, on forces from r²SCAN", "program": "The DFT code, phono3py 4.13 and FourPhonon 1.3, with our own scripts for the force constants", "known_error": "In our test of r²SCAN near 300 K on 44 crystals that are bonded in three dimensions, it lay typically 13% above single crystals' measured values and 50% above polycrystals', and one in ten was off by a factor of 2."}, "notes": ["The crystal is taken as perfectly ordered, and any mixing of its elements on one kind of site, as in a solid solution, would usually lower the conductivity, and greatly if their masses differ widely.", "The conductivity is a mean over directions, for the perfect lattice as it is at 0 K, whether or not that survives to this temperature.", "The force constants were fitted to the forces in 40 randomly displaced supercells, with Born charges found by perturbation theory with r²SCAN.", "The strongest bonds set the cubic forces' share, which says little of a loosely held atom.", "The carriers' medians are weighted by the heat that each mode carries, and that of the free path needn't be the product of the other two. These medians follow whichever modes still carry the heat, so more scattering can raise them.", "Branches are counted from the lowest at each wavevector.", "The phonons' mesh has 175 wavevectors, and a listed mode's share of the heat is that of all its equivalent wavevectors together. The modes nearest Γ also stand for the longer waves that the mesh misses, so their shares, and those of the lowest frequencies, depend on the mesh.", "Tunnelling between branches is in the conductivity, and is left out of the shares of the heat and of the medians.", "Wavevectors q are in the reciprocal axes of the conventional cell.", "The remaining notes are on the crystal's structure and ground state.", "The gap in r²SCAN is typically 20 to 30% too narrow, by our tests."], "structure": {"cell": {"a": 9.227, "b": 8.778, "c": 4.855}, "sites": [["Ga", "8d", 0.1292, 0.0833, 0.0976], ["Ge", "4c", 0.4383, 0.25, 0.898], ["O", "4c", 0.0289, 0.25, 0.2835], ["O", "4c", 0.2493, 0.25, 0.9553], ["O", "8d", 0.0084, 0.5866, 0.2131], ["F", "8d", 0.25, 0.5611, 0.9136]], "relaxed_in": "r²SCAN", "starting_structure": "a guess, made by putting other elements into another crystal's structure, and relaxing or resizing it with learned potentials"}, "values": {"conductivity_W_per_m_K": 5.8, "conductivity_by_axis_W_per_m_K": {"a": 5.9, "b": 5.8, "c": 5.8}, "isotopically_pure_conductivity_W_per_m_K": 5.9, "conductivity_in_100_nm_grains_W_per_m_K": 4.0, "conductivity_by_axis_within_one_100_nm_grain_W_per_m_K": {"a": 4.0, "b": 4.0, "c": 4.1}, "frequency_below_which_heat_is_carried_in_100_nm_grains_cm-1": {"50%": 78, "90%": 230}, "percent_of_heat_by_the_lowest_three_branches_in_100_nm_grains": 67, "lattice_thermal_diffusivity_mm2_per_s": 1.7, "isochoric_heat_capacity_MJ_per_m3_K": 3.47, "heat_carriers": {"median_free_path_nm": 45, "median_speed_km_per_s": 3.5, "median_lifetime_ps": 9.7, "percent_of_heat_capacity_that_carries_half_the_heat": 0.44}, "frequency_below_which_heat_is_carried_cm-1": {"50%": 64, "90%": 168}, "percent_of_heat_by_frequency_cm-1": {"0 to 50": 37, "50 to 100": 42, "100 to 150": 11, "150 to 200": 3, "200 to 250": 2, "250 to 300": 1, "over 300": 4}, "percent_of_heat_by_branch": {"1": 30, "2": 23, "3": 24, "4": 4, "5": 4, "6": 1, "7 to 108": 14}, "modes_that_carry_the_most_heat": [{"branch": 3, "at": "q = (1/5, 0, 0)", "equivalent_wavevectors": 2, "frequency_cm-1": 49, "speed_km_per_s": 6.6, "lifetime_ps": 26, "percent_of_heat": 4.2}, {"branch": 1, "at": "q = (1/5, 1/5, 0)", "equivalent_wavevectors": 4, "frequency_cm-1": 41, "speed_km_per_s": 3.7, "lifetime_ps": 35, "percent_of_heat": 3.4}, {"branch": 3, "at": "q = (0, 0, 1/7)", "equivalent_wavevectors": 2, "frequency_cm-1": 58, "speed_km_per_s": 5.6, "lifetime_ps": 20, "percent_of_heat": 3.4}, {"branch": 3, "at": "q = (1/5, 1/5, 0)", "equivalent_wavevectors": 4, "frequency_cm-1": 67, "speed_km_per_s": 6.1, "lifetime_ps": 12, "percent_of_heat": 3.1}, {"branch": 3, "at": "q = (0, 1/5, 0)", "equivalent_wavevectors": 2, "frequency_cm-1": 49, "speed_km_per_s": 6.2, "lifetime_ps": 20, "percent_of_heat": 3.0}, {"branch": 1, "at": "q = (1/5, 0, 1/7)", "equivalent_wavevectors": 4, "frequency_cm-1": 39, "speed_km_per_s": 3.2, "lifetime_ps": 34, "percent_of_heat": 2.8}, {"branch": 1, "at": "q = (1/5, 1/5, 1/7)", "equivalent_wavevectors": 8, "frequency_cm-1": 46, "speed_km_per_s": 3.2, "lifetime_ps": 20, "percent_of_heat": 2.7}, {"branch": 2, "at": "q = (0, 1/5, 0)", "equivalent_wavevectors": 2, "frequency_cm-1": 31, "speed_km_per_s": 4.0, "lifetime_ps": 40, "percent_of_heat": 2.5}], "heat_capacity_weighted_anharmonic_linewidth_percent_of_frequency": 3.0, "cubic_forces_at_classical_thermal_displacements_percent_of_harmonic": 20, "four_phonon_percent_of_heat_carrying_phonons_scattering": 8, "tunnelling_percent_of_conductivity": 13}, "ground_state": {"method": "r²SCAN", "program": "dft", "energy_above_hull_meV_per_atom": 0, "magnetic_order": "none"}, "notes_on_the_results": {"notes": ["The conductivity would be 8% higher without four-phonon scattering, and unchanged in the relaxation-time approximation.", "Our own correction for the longest sound waves, which phono3py's mesh samples poorly, gives 16% of the conductivity.", "The grains' walls are taken to scatter every phonon. The conductivity in grains includes 0.77 W/(m K) of tunnelling, which was calculated again with the walls' scattering added to the modes' widths. The values by axis within one grain include tunnelling.", "Tunnelling isn't calculated again for the mean values without four-phonon scattering and with one isotope of each element, but is held at 0.76 W/(m K).", "By the fitted force constants, the lowest optical mode at Γ is 110 cm⁻¹, moving the atoms mostly along c, with 54% of its kinetic energy on F and 34% on Ga; and the lowest mode of the waves that double the cell, at q = (1/2, 0, 0), is 64 cm⁻¹, moving the atoms mostly along b, with 47% of its kinetic energy on Ga, 22% on Ge, 19% on O and 11% on F. A mode can be low because its atoms are heavy, so these shares needn't show which atom is held most loosely.", "A separate calculation of its harmonic spectrum, by frozen waves, found no imaginary mode at its own wavevectors."]}, "run_times": {"this_property": ["Drawing of randomly displaced supercells: 2 s on 4 vCPUs (AMD EPYC).", "r²SCAN single point, 44 runs: from 8 s (108 atoms, 4 k-points) to 32 s (180 atoms, 4 k-points) on 16 vCPUs (AMD EPYC), summing to 13 min.", "r²SCAN DFPT permittivity and Born charges with their ground state (36 atoms, 24 k-points, further k-points of its own for the field's response): 31 s on 16 vCPUs (AMD EPYC).", "phono3py and FourPhonon, phonon Boltzmann transport with three-phonon scattering and randomly sampled four-phonon processes, after a fit of force constants to given forces (36 atoms, 175 three-phonon q-points): 11 min on 16 vCPUs (AMD EPYC).", "Together these used 6.8 vCPU-hours."]}}